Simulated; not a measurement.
{"material": "Fm-3m NaF(100) on I4/mmm Na₂HgO₂(110)", "family": "junctions of semiconductors and insulators", "design": {"substrate": "Na2HgO2", "film": "NaF", "fit": 1}, "method": "One abrupt interface between two stoichiometric slabs in vacuum, at 0 K, with the film strained to the substrate. Indices are on the axes of each space group's standard setting. Each crystal was relaxed beforehand in r²SCAN+rVV10 in VASP. The learned potential PET-MAD ranked its faces and endings, and with D3 chose the arrangement, and but for magnetic metals and some other magnets set the film's thinning and inner displacements and each slab's far face, which DFT holds as they are. r²SCAN+rVV10 in our DFT code (PAW, 480 eV, dipole correction) relaxed up to 6 Å on each side of the interface, and the same atoms of each slab alone, for up to three pairs of endings. The values are those of the pair with the highest work of separation less the cost of its two cuts, which is the potential's less what the bare slabs gain in DFT. Band edges are those of the unstrained bulk crystals in HSE06, plus any spin–orbit shift from r²SCAN in VASP, lined up by the atoms' potentials in each slab's middle, and followed to the interface along any field there.", "check_against_measurements": {"summary": "The valence offsets were compared with published measurements on 103 pairs, whatever face was measured, and the conduction offsets on 40, many of them derived from measured gaps. They were 0.91 and 0.93 eV off (root mean square). Half of the valence offsets were within 0.38 eV, but 19 missed by over 1 eV, and the worst by 3.9 eV. Sorted afterwards, those with a face that is said to be made neutral by a partly filled plane, or with a warning of a field, did no better than predicting no change, and those with a gap of over 6 eV were about 1.2 eV off. The work and the dipole are unchecked. About a fifth of the library was added after this comparison: most of its magnets, ordered alloys and semimetals, every crystal of over 24 atoms, and those with Pr, Nd or a noble gas.", "properties": {"valence offset": {"bar": "missed, with a mean error in a change of 0.92 eV, against a bar of 0.35 and 1.76 for predicting no change", "least_change_taken_as_resolved": "0.95 eV"}, "conduction offset": {"bar": "missed, with a mean error in a change of 0.70 eV, against a bar of 0.35 and 1.42 for predicting no change", "least_change_taken_as_resolved": "0.95 eV"}}}, "known_limit": "Our DFT code often warns that a k-mesh, which is shifted off Γ, lacks the crystal's symmetry. For 107 bulk crystals with that warning, the HSE06 gaps were within 0.1 eV of VASP's. Its effect on the slabs is untested.", "warnings": ["Nothing tests how far the two crystals would react in time, or whether this interface could be grown. Other faces, endings or oxygen contents can give very different values."], "substrate": {"formula": "Na2HgO2", "space_group": "I4/mmm", "lattice_lengths_A": [3.349, 3.349, 13.312], "face": "(110)", "cells_in_the_ending": 1, "outer_planes_before_relaxing": "Na₂HgO₂, Na₂HgO₂ at 2.4 Å", "on_the_relaxed_bare_face": "each element's outermost atom lies at a depth of 0.0 Å for Hg, 0.0 Å for O and 0.1 Å for Na", "hse06_gap_eV": 2.79, "r2scan_rvv10_gap_without_spin_orbit_coupling_eV": 1.97, "spin_orbit_coupling_included": true, "bare_ionisation_energy_eV": 5.68, "bare_electron_affinity_eV": 2.89}, "film": {"formula": "NaF", "space_group": "Fm-3m", "lattice_lengths_A": [4.546, 4.546, 4.546], "face": "(100)", "cells_in_the_ending": 1, "outer_planes_before_relaxing": "NaF, NaF at 2.3 Å", "on_the_relaxed_bare_face": "each element's outermost atom lies at a depth of 0.0 Å for F and 0.0 Å for Na", "note": "The lattice lengths are the unstrained crystal's, and the bare levels the strained film's.", "hse06_gap_eV": 8.84, "r2scan_rvv10_gap_without_spin_orbit_coupling_eV": 7.39, "spin_orbit_coupling_included": false, "bare_ionisation_energy_eV": 8.35, "bare_electron_affinity_eV": -0.49}, "fit": "3 cells of NaF(100) on 1 of Na₂HgO₂(110), with [001] along [1-10], in 31.5 Å² and 88 atoms; the film is strained by +4.2% and −2.4% in the plane and +0.0% along its normal", "values": {"valence_offset_eV": -3.11, "conduction_offset_eV": 2.94, "work_of_separation_J_per_m2": 0.69, "shortest_distance_across_A": 2.37, "interface_dipole_eV": -0.44, "alignment": "straddling (type I), with the lower conduction edge in Na₂HgO₂ and the higher valence edge in Na₂HgO₂"}, "standard_errors": {}, "definitions": {"valence_offset_eV": "The film's valence edge less the substrate's.", "conduction_offset_eV": "The film's conduction edge less the substrate's.", "work_of_separation_J_per_m2": "The energy to part the interface into two relaxed slabs, with the film still strained.", "shortest_distance_across_A": "The shortest distance between an atom of the substrate and one of the film.", "interface_dipole_eV": "How far joining raises the film's levels against the substrate's, from where a common vacuum level puts them."}, "search": ["the learned potential PET-MAD, with D3's dispersion, relaxed 32 placings, and has a work of separation of 0.82 J/m² for this one", "Na₂HgO₂ ends, before relaxing and in one cell of its face, in Na₂HgO₂, Na₂HgO₂ at 2.4 Å", "NaF ends, before relaxing and in one cell of its face, in NaF, NaF at 2.3 Å"], "other_endings": [], "bonding": "shortest distance across 2.37 Å (Na–O, the film's atom first); contacts within 1.17 times their covalent radii and 0.7 Å of both atoms' shortest: Na–O 6.3 per nm² at 2.37 Å, F–Na 6.3 per nm² at 2.39 Å", "structure": {"cell_A": [[4.736, 0.0, 0.0], [-2.368, 6.656, 0.0], [0.0, 0.0, 50.4]], "symbols": "Na Na Hg O O Na Na Hg O O Na Na Hg O O Na Na Hg O O Na Na Hg O O Na Na Hg O O Na Na Hg O O Na Na Hg O O Na F Na F Na F Na F Na F Na F Na F Na F Na F Na F Na F Na F Na F Na F Na F Na F Na F Na F Na F Na F Na F Na F Na F Na F", "substrate_atoms": 40, "positions_from_the_learned_potential_A": [[2.37, 4.26, 7.75], [0.0, 2.4, 7.74], [0.01, 6.65, 7.63], [2.37, 1.97, 7.69], [0.0, 4.68, 7.69], [0.0, 4.31, 10.1], [2.37, 2.35, 10.1], [-2.37, 6.66, 10.1], [-0.0, 1.98, 10.1], [2.37, 4.67, 10.1], [2.37, 4.29, 12.47], [-0.0, 2.37, 12.47], [2.37, 0.0, 12.47], [2.37, 2.0, 12.47], [-0.0, 4.66, 12.47], [-0.0, 4.29, 14.84], [2.37, 2.37, 14.84], [0.0, 0.0, 14.84], [0.0, 2.0, 14.84], [2.37, 4.66, 14.84], [2.37, 4.29, 17.21], [-0.0, 2.37, 17.21], [2.37, 0.0, 17.21], [2.37, 2.0, 17.21], [-0.0, 4.66, 17.21], [-0.0, 4.29, 19.58], [2.37, 2.37, 19.58], [0.0, 0.0, 19.58], [0.0, 2.0, 19.58], [2.37, 4.66, 19.58], [2.37, 4.3, 21.96], [-0.0, 2.36, 21.96], [2.37, 0.0, 21.95], [2.37, 1.99, 21.94], [-0.0, 4.67, 21.94], [0.0, 4.28, 24.32], [2.37, 2.39, 24.32], [0.0, 0.01, 24.28], [-0.0, 2.0, 24.32], [2.37, 4.67, 24.32], [0.0, 0.02, 42.74], [2.37, 0.02, 42.77], [2.38, 0.02, 40.47], [0.01, 0.02, 40.46], [0.0, 0.02, 38.18], [2.37, 4.46, 38.18], [2.37, 0.02, 35.9], [0.0, 0.02, 35.9], [0.0, 0.02, 33.63], [0.0, 2.24, 33.63], [2.37, 0.02, 31.37], [0.0, 0.02, 31.37], [-0.0, 0.01, 29.14], [2.37, 0.01, 29.11], [2.37, 0.01, 26.92], [0.0, 0.01, 26.93], [0.0, 4.45, 42.74], [2.37, 4.45, 42.77], [2.38, 4.46, 40.47], [0.01, 4.46, 40.46], [0.0, 4.46, 38.18], [0.0, 2.24, 38.18], [2.37, 4.46, 35.9], [0.0, 4.46, 35.9], [0.0, 4.46, 33.63], [2.37, 0.02, 33.63], [2.37, 4.45, 31.34], [0.0, 4.45, 31.33], [0.0, 4.45, 29.04], [2.37, 4.44, 29.02], [2.37, 4.46, 26.69], [-0.0, 4.48, 26.66], [2.37, 2.23, 42.74], [0.0, 2.24, 42.77], [0.01, 2.24, 40.47], [2.37, 2.24, 40.46], [2.37, 2.24, 38.18], [2.37, 0.02, 38.18], [0.0, 2.24, 35.9], [2.37, 2.24, 35.9], [2.37, 2.24, 33.63], [2.37, 4.46, 33.63], [0.0, 2.24, 31.34], [2.37, 2.23, 31.33], [2.37, 2.24, 29.04], [0.0, 2.24, 29.02], [-0.0, 2.22, 26.69], [2.37, 2.2, 26.67]], "relaxed_positions_A": [[2.37, 4.26, 7.75], [0.0, 2.4, 7.74], [0.01, 6.65, 7.63], [2.37, 1.97, 7.69], [0.0, 4.68, 7.69], [0.0, 4.31, 10.1], [2.37, 2.35, 10.1], [-2.37, 6.66, 10.1], [-0.0, 1.98, 10.1], [2.37, 4.67, 10.1], [2.37, 4.29, 12.47], [0.0, 2.37, 12.47], [2.37, 0.0, 12.47], [2.37, 2.0, 12.47], [0.0, 4.66, 12.47], [0.0, 4.29, 14.84], [2.37, 2.37, 14.84], [0.0, 0.0, 14.84], [0.0, 2.0, 14.84], [2.37, 4.66, 14.84], [2.37, 4.29, 17.21], [0.0, 2.37, 17.21], [2.37, 0.0, 17.21], [2.37, 2.0, 17.21], [0.0, 4.66, 17.21], [0.0, 4.29, 19.58], [2.37, 2.37, 19.58], [0.0, 0.0, 19.58], [0.0, 2.0, 19.58], [2.37, 4.66, 19.58], [2.37, 4.3, 21.94], [-0.0, 2.36, 21.94], [2.37, 0.0, 21.95], [2.37, 1.98, 21.96], [0.0, 4.68, 21.95], [0.0, 4.29, 24.31], [2.37, 2.39, 24.31], [0.0, 0.01, 24.28], [-0.0, 1.99, 24.33], [2.37, 4.68, 24.33], [0.0, 0.01, 42.74], [2.37, 0.01, 42.78], [2.38, 0.02, 40.47], [0.0, 0.02, 40.47], [0.0, 0.01, 38.18], [2.37, 4.45, 38.18], [2.37, 0.01, 35.91], [0.0, 0.01, 35.91], [0.0, 0.01, 33.64], [0.0, 2.23, 33.64], [2.37, 0.01, 31.37], [0.0, 0.01, 31.38], [0.0, 0.01, 29.13], [2.37, 0.01, 29.12], [2.37, 0.01, 26.9], [0.0, 0.01, 26.94], [0.0, 4.45, 42.74], [2.37, 4.45, 42.78], [2.38, 4.45, 40.47], [0.0, 4.46, 40.47], [0.0, 4.45, 38.18], [0.0, 2.23, 38.18], [2.37, 4.45, 35.91], [0.0, 4.45, 35.91], [0.0, 4.45, 33.64], [2.37, 0.01, 33.64], [2.37, 4.45, 31.34], [0.0, 4.45, 31.35], [0.0, 4.44, 29.03], [2.37, 4.44, 29.04], [2.37, 4.46, 26.69], [0.0, 4.48, 26.69], [2.37, 2.23, 42.74], [0.0, 2.23, 42.78], [0.01, 2.24, 40.47], [2.37, 2.24, 40.47], [2.37, 2.23, 38.18], [2.37, 0.01, 38.18], [0.0, 2.23, 35.91], [2.37, 2.23, 35.91], [2.37, 2.23, 33.64], [2.37, 4.45, 33.64], [0.0, 2.24, 31.34], [2.37, 2.23, 31.35], [2.37, 2.24, 29.03], [0.0, 2.24, 29.04], [-0.0, 2.22, 26.69], [2.37, 2.2, 26.69]], "largest_force_eV_per_A": 0.067}, "run_times": ["structure search with the learned potential PET-MAD and D3 (88 atoms): 142 s on 16 vCPUs (AMD EPYC).", "r²SCAN+rVV10 potentials and edges of a bulk crystal in our DFT code, 2 runs (2 to 5 atoms): 4 s each on 16 vCPUs (AMD EPYC).", "HSE06 band edges of a bulk crystal in our DFT code, 2 runs (2 to 5 atoms): 6 to 7 s each on 16 vCPUs (AMD EPYC).", "r²SCAN+rVV10 relaxation of a slab in our DFT code, 3 runs (40 to 88 atoms): 55 to 100 s each on 16 vCPUs (AMD EPYC, Intel Xeon).", "r²SCAN+rVV10 single point of a slab in our DFT code, 3 runs (40 to 88 atoms): 19 to 77 s each on 16 vCPUs (AMD EPYC)."]}